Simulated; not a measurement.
{"material": "R-3c Cr₂O₃(10-11) on Pbcn ZnTa₂O₆(010)", "family": "junctions of semiconductors and insulators", "design": {"substrate": "ZnTa2O6", "film": "Cr2O3", "fit": 1}, "method": "Our DFT code. r²SCAN+rVV10 with PAW at 480 eV and a dipole correction, on two stoichiometric slabs that meet at one interface, in vacuum. A metal's slab is about 12 Å thick, and another's about 18 to 22 Å, or less in the densest crystals. The learned potential PET-MAD, with D3, thins the strained film, relaxes each slab's far face, and searches the placings of a few stored endings. It moves a magnetic metal, and some other magnets, only as a whole, and those thin as a usual metal does. For up to three pairs of endings, DFT then relaxes up to 6 Å on each side of the interface, with the rest of the film rigid, and the same atoms of each slab alone. The values are those of the pair with the highest work of separation less the cost of its two cuts, which is the potential's less what the bare slabs gain in DFT. Band edges are the unstrained bulk crystals' in HSE06, plus spin–orbit shifts from r²SCAN in VASP where an element is as heavy as Cu (in a magnet, only with Se, Br, Te or I). They are lined up by the atoms' potentials in each slab's middle, and followed to the interface along any field there. Where a metal's carriers enter r²SCAN's own bands, they are read just behind the relaxed atoms. The crystals were relaxed once beforehand in VASP's r²SCAN+rVV10, and PET-MAD ranked their faces.", "check_against_measurements": {"summary": "The valence offsets were compared with published measurements on 103 pairs, whatever face was measured, and the conduction offsets on 40, many of them derived from measured gaps. They were 0.91 and 0.93 eV off (root mean square). Half of the valence offsets were within 0.38 eV, but 19 missed by over 1 eV, and the worst by 3.9 eV. Sorted afterwards, those with a face that is said to be made neutral by a partly filled plane, or with a warning of a field, did no better than predicting no change, and those with a gap of over 6 eV were about 1.2 eV off. The work and the dipole are unchecked. About a fifth of the library was added after this comparison: most of its magnets, ordered alloys and semimetals, every crystal of over 24 atoms, and those with Pr, Nd or a noble gas.", "properties": {"valence offset": {"bar": "missed, with a mean error in a change of 0.92 eV, against a bar of 0.35 and 1.76 for predicting no change", "least_change_taken_as_resolved": "0.95 eV"}, "conduction offset": {"bar": "missed, with a mean error in a change of 0.70 eV, against a bar of 0.35 and 1.42 for predicting no change", "least_change_taken_as_resolved": "0.95 eV"}}}, "known_limit": "Our DFT code often warns that a k-mesh, which is shifted off Γ, lacks the crystal's symmetry. For 107 bulk crystals with that warning, the HSE06 gaps were within 0.1 eV of VASP's. Its effect on the slabs is untested.", "no_result": "The band edges of bulk ZnTa₂O₆ couldn't be calculated, so no DFT was run on the interface. The electrons did not reach self-consistency.", "run_times": ["r²SCAN+rVV10 potentials and edges of a bulk crystal in our DFT code, 2 runs (10 to 36 atoms): 16 to 21 s each on 16 vCPUs (AMD EPYC, Intel Xeon).", "HSE06 band edges of a bulk crystal in our DFT code (36 atoms): 21 s on 60 vCPUs (AMD EPYC).", "a step, with no result: 999 s on 16 vCPUs (AMD EPYC).", "HSE06 band edges of a bulk crystal in our DFT code (10 atoms): 43 s on 16 vCPUs (Intel Xeon).", "structure search with the learned potential PET-MAD and D3 (198 atoms): 393 s on 16 vCPUs (Intel Xeon)."]}